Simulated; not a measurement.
{"material": "R3m Sb₂TeSe₂(0001) on P-3m1 Mg₃Sb₂(10-11)", "family": "junctions of semiconductors and insulators", "design": {"substrate": "Mg3Sb2", "film": "Sb2TeSe2", "fit": 1}, "method": "One abrupt interface between two stoichiometric slabs in vacuum, at 0 K, with the film strained to the substrate. Indices are on the axes of each space group's standard setting. Each crystal was relaxed beforehand in r²SCAN+rVV10 in VASP. The learned potential PET-MAD ranked its faces and endings, and with D3 chose the arrangement, and but for magnetic metals and some other magnets set the film's thinning and inner displacements and each slab's far face, which DFT holds as they are. r²SCAN+rVV10 in our DFT code (PAW, 480 eV, dipole correction) relaxed up to 6 Å on each side of the interface, and the same atoms of each slab alone, for up to three pairs of endings. The values are those of the pair with the highest work of separation less the cost of its two cuts, which is the potential's less what the bare slabs gain in DFT. Band edges are those of the unstrained bulk crystals in HSE06, plus any spin–orbit shift, lined up by the atoms' potentials in each slab's middle, and followed to the interface along any field there. The spin–orbit shifts of Mg₃Sb₂ and Sb₂TeSe₂ are HSE06's own, on that build. They're how far the whole zone's edges move, against the mean potential, when the coupling is turned on. A bare slab's levels follow its field only until a band edge reaches the Fermi level, but the dipole follows it all the way, as the joined cell's levels do.", "check_against_measurements": {"summary": "The valence offsets were compared with published measurements on 103 pairs, whatever face was measured, and the conduction offsets on 40, many of them derived from measured gaps. They were 0.91 and 0.93 eV off (root mean square). Half of the valence offsets were within 0.38 eV, but 19 missed by over 1 eV, and the worst by 3.9 eV. Sorted afterwards, those with a face that is said to be made neutral by a partly filled plane, or with a warning of a field, did no better than predicting no change, and those with a gap of over 6 eV were about 1.2 eV off. The work and the dipole are unchecked. About a fifth of the library was added after this comparison: most of its magnets, ordered alloys and semimetals, every crystal of over 24 atoms, and those with Pr, Nd or a noble gas.", "properties": {"valence offset": {"bar": "missed, with a mean error in a change of 0.92 eV, against a bar of 0.35 and 1.76 for predicting no change", "least_change_taken_as_resolved": "0.95 eV"}, "conduction offset": {"bar": "missed, with a mean error in a change of 0.70 eV, against a bar of 0.35 and 1.42 for predicting no change", "least_change_taken_as_resolved": "0.95 eV"}}}, "known_limit": "Our DFT code often warns that a k-mesh, which is shifted off Γ, lacks the crystal's symmetry. For 107 bulk crystals with that warning, the HSE06 gaps were within 0.1 eV of VASP's. Its effect on the slabs is untested.", "warnings": ["Nothing tests how far the two crystals would react in time, or whether this interface could be grown. Other faces, endings or oxygen contents can give very different values."], "caution": "Some of these results are doubtful; see the notes after them.", "substrate": {"formula": "Mg3Sb2", "space_group": "P-3m1", "lattice_lengths_A": [4.559, 4.559, 7.203], "face": "(10-11)", "cells_in_the_ending": 1, "outer_planes_before_relaxing": "Mg, Sb at 0.7 Å, Mg at 1.0 Å, Sb at 1.4 Å", "on_the_relaxed_bare_face": "each element's outermost atom lies at a depth of 0.0 Å for Mg and 0.4 Å for Sb", "hse06_gap_eV": 0.47, "r2scan_rvv10_gap_without_spin_orbit_coupling_eV": 0.54, "spin_orbit_coupling_included": true, "bare_ionisation_energy_eV": 3.71, "bare_electron_affinity_eV": 3.24}, "film": {"formula": "Sb2TeSe2", "space_group": "R3m", "lattice_lengths_A": [4.113, 4.113, 29.757], "face": "(0001)", "cells_in_the_ending": 1, "outer_planes_before_relaxing": "Te, Sb at 1.8 Å", "on_the_relaxed_bare_face": "each element's outermost atom lies at a depth of 0.0 Å for Te, 1.8 Å for Sb and 3.7 Å for Se", "note": "The lattice lengths are the unstrained crystal's, and the bare levels the strained film's.", "hse06_gap_eV": 0.33, "r2scan_rvv10_gap_without_spin_orbit_coupling_eV": 0.57, "spin_orbit_coupling_included": true, "bare_ionisation_energy_eV": null, "bare_electron_affinity_eV": null}, "fit": "8 cells of Sb₂TeSe₂(0001) on 3 of Mg₃Sb₂(10-11), with [4-510] along [1-10-1], in 112.3 Å² and 225 atoms; the film is strained by −0.1% and −4.0% in the plane and +2.6% along its normal", "values": {"valence_offset_eV": null, "conduction_offset_eV": null, "work_of_separation_J_per_m2": 0.36, "shortest_distance_across_A": 3.0, "interface_dipole_eV": null, "alignment": null}, "standard_errors": {"valence_offset_eV": null, "conduction_offset_eV": null, "interface_dipole_eV": null}, "definitions": {"valence_offset_eV": "The film's valence edge less the substrate's.", "conduction_offset_eV": "The film's conduction edge less the substrate's.", "work_of_separation_J_per_m2": "The energy to part the interface into two relaxed slabs, with the film still strained.", "shortest_distance_across_A": "The shortest distance between an atom of the substrate and one of the film.", "interface_dipole_eV": "How far joining raises the film's levels against the substrate's, from where a common vacuum level puts them.", "standard_errors": "Rough allowances for tied endings, a field in a slab, charge in r²SCAN's bands or a semimetal's gap on the k-mesh. They aren't statistical, and leave out the method's own error."}, "search": ["the learned potential PET-MAD, with D3's dispersion, relaxed 32 placings, and has a work of separation of 0.39 J/m² for this one", "Mg₃Sb₂ ends, before relaxing and in one cell of its face, in Mg, Sb at 0.7 Å, Mg at 1.0 Å, Sb at 1.4 Å", "Sb₂TeSe₂ ends, before relaxing and in one cell of its face, in Te, Sb at 1.8 Å"], "other_endings": [], "bonding": "shortest distance across 3.00 Å (Te–Mg, the film's atom first); contacts within 1.17 times their covalent radii and 0.7 Å of both atoms' shortest: Te–Mg 2.7 per nm² at 3.00–3.03 Å", "structure": {"cell_A": [[-6.839, -8.214, 0.0], [6.839, -8.214, 0.0], [0.0, 0.0, 67.2]], "symbols": "Mg Sb Mg Sb Mg Mg Sb Mg Sb Mg Mg Sb Mg Sb Mg Mg Sb Mg Sb Mg Mg Sb Mg Sb Mg Mg Sb Mg Sb Mg Mg Sb Mg Sb Mg Mg Sb Mg Sb Mg Mg Sb Mg Sb Mg Mg Sb Mg Sb Mg Mg Sb Mg Sb Mg Mg Sb Mg Sb Mg Mg Sb Mg Sb Mg Mg Sb Mg Sb Mg Mg Sb Mg Sb Mg Mg Sb Mg Sb Mg Mg Sb Mg Sb Mg Mg Sb Mg Sb Mg Mg Sb Mg Sb Mg Mg Sb Mg Sb Mg Mg Sb Mg Sb Mg Se Sb Se Sb Te Se Sb Se Sb Te Se Sb Se Sb Te Se Sb Se Sb Te Se Sb Se Sb Te Se Sb Se Sb Te Se Sb Se Sb Te Se Sb Se Sb Te Se Sb Se Sb Te Se Sb Se Sb Te Se Sb Se Sb Te Se Sb Se Sb Te Se Sb Se Sb Te Se Sb Se Sb Te Se Sb Se Sb Te Se Sb Se Sb Te Se Sb Se Sb Te Se Sb Se Sb Te Se Sb Se Sb Te Se Sb Se Sb Te Se Sb Se Sb Te Se Sb Se Sb Te Se Sb Se Sb Te Se Sb Se Sb Te", "substrate_atoms": 105, "positions_from_the_learned_potential_A": [[-2.28, -6.68, 7.2], [-0.0, -5.14, 7.56], [-2.28, -3.09, 8.25], [-0.0, -1.1, 8.21], [-0.0, -7.84, 9.04], [0.0, -4.88, 10.4], [-2.28, -3.33, 11.12], [0.0, -1.22, 11.33], [0.0, -7.42, 11.83], [-2.28, -5.91, 12.5], [-2.28, -2.96, 13.88], [0.0, -1.45, 14.56], [0.0, -7.59, 14.92], [-2.28, -5.52, 15.29], [0.0, -4.01, 15.96], [-0.0, -1.06, 17.35], [0.0, -7.76, 18.02], [-2.28, -5.69, 18.39], [-0.0, -3.62, 18.75], [4.56, -10.32, 19.42], [-0.0, -7.38, 20.81], [-2.28, -5.86, 21.48], [0.0, -3.8, 21.85], [4.56, -9.94, 22.21], [0.0, -0.21, 22.89], [-2.28, -5.48, 24.27], [-0.0, -3.95, 24.91], [4.56, -10.19, 25.53], [-2.28, -8.05, 25.64], [0.01, -6.51, 26.32], [0.01, -3.61, 27.76], [4.57, -10.3, 28.57], [-2.28, -8.27, 28.53], [0.04, -6.24, 29.11], [-2.26, -4.68, 29.82], [2.28, -6.68, 7.2], [-2.28, -13.35, 7.56], [2.28, -3.09, 8.25], [-2.28, -9.32, 8.21], [4.56, -7.84, 9.04], [-2.28, -13.09, 10.4], [2.28, -3.33, 11.12], [-2.28, -9.43, 11.33], [4.56, -7.42, 11.83], [2.28, -5.91, 12.5], [2.28, -2.96, 13.88], [-2.28, -9.66, 14.56], [4.56, -7.59, 14.92], [2.28, -5.52, 15.29], [-2.28, -12.22, 15.96], [-2.28, -9.28, 17.35], [4.56, -7.76, 18.02], [2.28, -5.69, 18.39], [-2.28, -11.84, 18.75], [-4.56, -10.32, 19.42], [4.56, -7.38, 20.81], [2.28, -5.86, 21.48], [-2.28, -12.01, 21.85], [-4.56, -9.94, 22.21], [-2.28, -8.43, 22.89], [2.28, -5.48, 24.27], [-2.28, -12.17, 24.91], [-4.56, -10.17, 25.51], [2.28, -8.08, 25.63], [4.55, -6.52, 26.31], [-2.28, -11.82, 27.75], [-4.56, -10.26, 28.51], [2.28, -8.24, 28.52], [4.52, -6.24, 29.09], [2.28, -4.62, 29.84], [-0.0, -14.89, 7.2], [2.28, -13.35, 7.56], [-0.0, -11.31, 8.25], [2.28, -9.32, 8.21], [-4.56, -7.84, 9.04], [2.28, -13.09, 10.4], [-0.0, -11.55, 11.12], [2.28, -9.43, 11.33], [-4.56, -7.42, 11.83], [0.0, -14.12, 12.5], [0.0, -11.17, 13.88], [2.28, -9.66, 14.56], [-4.56, -7.59, 14.92], [0.0, -13.74, 15.29], [2.28, -12.22, 15.96], [2.28, -9.28, 17.35], [-4.56, -7.76, 18.02], [0.0, -13.91, 18.39], [2.28, -11.84, 18.75], [0.0, -10.32, 19.42], [-4.56, -7.38, 20.81], [0.0, -14.08, 21.48], [2.28, -12.01, 21.85], [-0.0, -9.94, 22.21], [2.28, -8.43, 22.89], [-0.0, -13.69, 24.27], [2.28, -12.16, 24.9], [-0.0, -10.19, 25.53], [0.0, -16.26, 25.64], [-4.56, -6.49, 26.33], [2.28, -11.79, 27.74], [-0.02, -10.3, 28.57], [-0.01, -0.05, 28.53], [-4.57, -6.17, 29.11], [-0.03, -12.88, 29.85], [-3.33, -9.4, 60.0], [-2.21, -7.35, 58.46], [-1.12, -9.4, 56.59], [-3.45, -9.4, 54.7], [-2.34, -11.46, 52.9], [-1.12, -9.4, 49.82], [-3.4, -9.4, 48.27], [-2.29, -11.46, 46.42], [-1.17, -9.4, 44.52], [-3.48, -9.4, 42.71], [-2.26, -11.46, 39.63], [-1.12, -9.4, 38.08], [-3.46, -9.39, 36.23], [1.02, -9.39, 34.26], [-1.3, -9.36, 32.47], [0.09, -15.56, 60.0], [1.21, -13.51, 58.46], [-4.54, -7.35, 56.59], [-0.03, -15.56, 54.7], [-5.75, -9.4, 52.9], [-4.54, -7.35, 49.82], [0.02, -15.56, 48.27], [-5.71, -9.4, 46.42], [-4.59, -7.35, 44.52], [-0.06, -15.56, 42.71], [-5.68, -9.4, 39.63], [-4.54, -7.35, 38.08], [-0.02, -15.61, 36.18], [-2.4, -7.39, 34.35], [-4.7, -7.4, 32.58], [0.09, -7.35, 60.0], [1.21, -5.3, 58.46], [2.3, -7.35, 56.59], [-0.03, -7.35, 54.7], [1.08, -9.4, 52.9], [2.3, -7.35, 49.82], [0.02, -7.35, 48.27], [1.13, -9.4, 46.42], [2.25, -7.35, 44.52], [-0.06, -7.35, 42.71], [1.16, -9.4, 39.63], [2.3, -7.35, 38.08], [-0.03, -7.37, 36.26], [4.44, -7.43, 34.3], [2.17, -7.37, 32.5], [-3.33, -5.29, 60.0], [-2.21, -3.24, 58.46], [-1.12, -5.29, 56.59], [-3.45, -5.3, 54.7], [-2.34, -7.35, 52.9], [-1.12, -5.29, 49.82], [-3.4, -5.3, 48.27], [-2.29, -7.35, 46.42], [-1.17, -5.3, 44.52], [-3.48, -5.3, 42.71], [-2.26, -7.35, 39.63], [-1.12, -5.3, 38.08], [-3.45, -5.29, 36.26], [1.13, -5.31, 34.36], [-1.31, -5.27, 32.56], [0.09, -11.45, 60.0], [1.21, -9.4, 58.46], [2.3, -11.45, 56.59], [-0.03, -11.46, 54.7], [1.08, -13.51, 52.9], [2.3, -11.46, 49.82], [0.02, -11.46, 48.27], [1.13, -13.51, 46.42], [2.25, -11.46, 44.52], [-0.06, -11.46, 42.71], [1.16, -13.51, 39.63], [2.3, -11.46, 38.08], [-0.06, -11.45, 36.22], [-2.38, -3.24, 34.32], [2.16, -11.44, 32.47], [0.09, -3.24, 60.0], [-5.63, -9.4, 58.46], [2.3, -3.24, 56.59], [-0.03, -3.24, 54.7], [1.08, -5.3, 52.9], [2.3, -3.24, 49.82], [0.02, -3.24, 48.27], [1.13, -5.3, 46.42], [2.25, -3.24, 44.52], [-0.06, -3.24, 42.71], [1.16, -5.29, 39.63], [2.3, -3.24, 38.08], [-0.07, -3.27, 36.25], [-2.33, -11.41, 34.29], [2.16, -3.29, 32.5], [3.51, -9.4, 60.0], [4.63, -7.35, 58.46], [5.72, -9.4, 56.59], [3.39, -9.4, 54.7], [-2.34, -3.24, 52.9], [5.72, -9.4, 49.82], [3.44, -9.4, 48.27], [-2.29, -3.24, 46.42], [5.67, -9.4, 44.52], [3.36, -9.4, 42.71], [-2.26, -3.24, 39.63], [5.72, -9.4, 38.08], [3.37, -9.34, 36.19], [-5.85, -9.36, 34.37], [5.59, -9.41, 32.5], [3.51, -5.29, 60.0], [-2.21, -11.46, 58.46], [-1.12, -13.51, 56.59], [3.39, -5.3, 54.7], [4.5, -7.35, 52.9], [-1.12, -13.51, 49.82], [3.44, -5.3, 48.27], [4.54, -7.35, 46.42], [-1.17, -13.51, 44.52], [3.36, -5.3, 42.71], [4.58, -7.35, 39.63], [-1.12, -13.51, 38.08], [3.35, -5.29, 36.19], [1.09, -13.48, 34.32], [-1.19, -13.48, 32.54]], "relaxed_positions_A": [[-2.28, -6.68, 7.2], [-0.0, -5.14, 7.56], [-2.28, -3.09, 8.25], [-0.0, -1.1, 8.21], [-0.0, -7.84, 9.04], [0.0, -4.88, 10.4], [-2.28, -3.33, 11.12], [0.0, -1.22, 11.33], [0.0, -7.42, 11.83], [-2.28, -5.91, 12.5], [-2.28, -2.96, 13.88], [0.0, -1.45, 14.56], [0.0, -7.59, 14.92], [-2.28, -5.52, 15.29], [0.0, -4.01, 15.96], [0.0, -1.06, 17.35], [0.0, -7.76, 18.02], [-2.28, -5.69, 18.39], [0.0, -3.62, 18.75], [4.56, -10.32, 19.42], [0.0, -7.38, 20.81], [-2.28, -5.86, 21.48], [0.0, -3.8, 21.85], [4.56, -9.94, 22.21], [0.0, -0.21, 22.89], [-2.28, -5.48, 24.27], [0.0, -3.97, 24.96], [4.56, -10.18, 25.5], [-2.28, -8.04, 25.66], [0.01, -6.52, 26.36], [0.01, -3.59, 27.77], [4.57, -10.32, 28.64], [-2.27, -8.29, 28.54], [0.04, -6.25, 29.16], [-2.26, -4.71, 29.79], [2.28, -6.68, 7.2], [-2.28, -13.35, 7.56], [2.28, -3.09, 8.25], [-2.28, -9.32, 8.21], [4.56, -7.84, 9.04], [-2.28, -13.09, 10.4], [2.28, -3.33, 11.12], [-2.28, -9.43, 11.33], [4.56, -7.42, 11.83], [2.28, -5.91, 12.5], [2.28, -2.96, 13.88], [-2.28, -9.66, 14.56], [4.56, -7.59, 14.92], [2.28, -5.52, 15.29], [-2.28, -12.22, 15.96], [-2.28, -9.28, 17.35], [4.56, -7.76, 18.02], [2.28, -5.69, 18.39], [-2.28, -11.84, 18.75], [-4.56, -10.32, 19.42], [4.56, -7.38, 20.81], [2.28, -5.86, 21.48], [-2.28, -12.01, 21.85], [-4.56, -9.94, 22.21], [-2.28, -8.43, 22.89], [2.28, -5.48, 24.27], [-2.28, -12.19, 24.95], [-4.56, -10.17, 25.49], [2.27, -8.07, 25.64], [4.54, -6.52, 26.35], [-2.3, -11.8, 27.77], [-4.56, -10.27, 28.58], [2.28, -8.28, 28.53], [4.5, -6.25, 29.15], [2.28, -4.64, 29.83], [-0.0, -14.89, 7.2], [2.28, -13.35, 7.56], [-0.0, -11.31, 8.25], [2.28, -9.32, 8.21], [-4.56, -7.84, 9.04], [2.28, -13.09, 10.4], [-0.0, -11.55, 11.12], [2.28, -9.43, 11.33], [-4.56, -7.42, 11.83], [0.0, -14.12, 12.5], [0.0, -11.17, 13.88], [2.28, -9.66, 14.56], [-4.56, -7.59, 14.92], [0.0, -13.74, 15.29], [2.28, -12.22, 15.96], [2.28, -9.28, 17.35], [-4.56, -7.76, 18.02], [0.0, -13.91, 18.39], [2.28, -11.84, 18.75], [0.0, -10.32, 19.42], [-4.56, -7.38, 20.81], [0.0, -14.08, 21.48], [2.28, -12.01, 21.85], [0.0, -9.94, 22.21], [2.28, -8.43, 22.89], [0.0, -13.69, 24.27], [2.28, -12.18, 24.96], [-0.01, -10.18, 25.49], [-0.0, -16.26, 25.65], [-4.56, -6.51, 26.37], [2.27, -11.77, 27.78], [-0.02, -10.31, 28.64], [-0.02, -0.08, 28.54], [-4.57, -6.19, 29.17], [-0.04, -12.92, 29.81], [-3.33, -9.4, 60.01], [-2.2, -7.35, 58.47], [-1.11, -9.4, 56.6], [-3.44, -9.41, 54.7], [-2.33, -11.46, 52.9], [-1.11, -9.4, 49.82], [-3.4, -9.41, 48.27], [-2.29, -11.46, 46.42], [-1.17, -9.41, 44.52], [-3.47, -9.41, 42.72], [-2.25, -11.46, 39.63], [-1.12, -9.41, 38.09], [-3.46, -9.4, 36.22], [1.04, -9.39, 34.29], [-1.27, -9.37, 32.49], [0.09, -15.56, 60.01], [1.22, -13.51, 58.47], [-4.53, -7.35, 56.6], [-0.03, -15.57, 54.7], [-5.75, -9.41, 52.9], [-4.53, -7.35, 49.82], [0.02, -15.57, 48.27], [-5.71, -9.41, 46.42], [-4.58, -7.35, 44.52], [-0.05, -15.57, 42.72], [-5.67, -9.4, 39.63], [-4.54, -7.35, 38.09], [-0.03, -15.59, 36.19], [-2.4, -7.38, 34.37], [-4.69, -7.39, 32.55], [0.09, -7.35, 60.01], [1.22, -5.3, 58.47], [2.31, -7.35, 56.6], [-0.03, -7.35, 54.7], [1.09, -9.41, 52.9], [2.31, -7.35, 49.82], [0.02, -7.35, 48.27], [1.13, -9.41, 46.42], [2.25, -7.35, 44.52], [-0.05, -7.35, 42.72], [1.17, -9.4, 39.63], [2.3, -7.35, 38.09], [-0.04, -7.37, 36.24], [4.46, -7.42, 34.33], [2.17, -7.35, 32.51], [-3.33, -5.3, 60.01], [-2.2, -3.25, 58.47], [-1.11, -5.3, 56.6], [-3.44, -5.3, 54.7], [-2.33, -7.35, 52.9], [-1.11, -5.3, 49.82], [-3.4, -5.3, 48.27], [-2.29, -7.35, 46.42], [-1.17, -5.3, 44.52], [-3.47, -5.3, 42.72], [-2.25, -7.35, 39.63], [-1.12, -5.3, 38.09], [-3.45, -5.29, 36.25], [1.11, -5.3, 34.39], [-1.28, -5.29, 32.56], [0.09, -11.46, 60.01], [1.22, -9.41, 58.47], [2.31, -11.46, 56.6], [-0.03, -11.46, 54.7], [1.09, -13.51, 52.9], [2.31, -11.46, 49.82], [0.02, -11.46, 48.27], [1.13, -13.51, 46.42], [2.25, -11.46, 44.52], [-0.05, -11.46, 42.72], [1.17, -13.51, 39.63], [2.3, -11.46, 38.09], [-0.05, -11.46, 36.2], [-2.36, -3.25, 34.33], [2.17, -11.45, 32.49], [0.09, -3.24, 60.01], [-5.62, -9.41, 58.47], [2.31, -3.24, 56.6], [-0.03, -3.25, 54.7], [1.09, -5.3, 52.9], [2.31, -3.24, 49.82], [0.02, -3.25, 48.27], [1.13, -5.3, 46.42], [2.25, -3.25, 44.52], [-0.05, -3.25, 42.72], [1.17, -5.3, 39.63], [2.3, -3.25, 38.09], [-0.05, -3.27, 36.24], [-2.32, -11.42, 34.33], [2.16, -3.27, 32.52], [3.51, -9.4, 60.01], [4.64, -7.35, 58.47], [5.73, -9.4, 56.6], [3.39, -9.41, 54.7], [-2.33, -3.25, 52.9], [5.73, -9.4, 49.82], [3.44, -9.41, 48.27], [-2.29, -3.24, 46.42], [5.67, -9.41, 44.52], [3.37, -9.41, 42.72], [-2.25, -3.24, 39.63], [5.72, -9.41, 38.09], [3.37, -9.36, 36.19], [-5.82, -9.36, 34.38], [5.59, -9.41, 32.51], [3.51, -5.3, 60.01], [-2.2, -11.46, 58.47], [-1.11, -13.51, 56.6], [3.39, -5.3, 54.7], [4.51, -7.35, 52.9], [-1.11, -13.51, 49.82], [3.44, -5.3, 48.27], [4.55, -7.35, 46.42], [-1.17, -13.51, 44.52], [3.37, -5.3, 42.72], [4.59, -7.35, 39.63], [-1.12, -13.51, 38.09], [3.36, -5.29, 36.18], [1.09, -13.49, 34.33], [-1.21, -13.49, 32.54]], "largest_force_eV_per_A": 0.016}, "notes_on_the_results": {"warnings": ["The slab of Sb₂TeSe₂ carries a field. The values are less sure for that.", "In the slab of Sb₂TeSe₂, the elements' potentials have shifted from the bulk's by amounts that differ by 0.34 eV, and their mean places its edges.", "Alone, the slab of Sb₂TeSe₂ has states deep in its gap, as a face that isn't fully reconstructed does. Its bare levels, the dipole and the work may therefore be far from a real surface's, and so may the line-up where the crystals hardly bond.", "Spin–orbit coupling may close or invert Sb₂TeSe₂'s gap, so its edges may be out by a few tenths of an eV.", "The comparison with measurements had no search of the whole zone, and took every spin–orbit shift from r²SCAN, so it doesn't test how the edges of Mg₃Sb₂ and Sb₂TeSe₂ are found here."], "why_null": "Values of bare_ionisation_energy_eV, bare_electron_affinity_eV, valence_offset_eV, conduction_offset_eV, interface_dipole_eV and alignment that aren't known to be sound are left out."}, "run_times": ["structure search with the learned potential PET-MAD and D3 (225 atoms): 189 s on 16 vCPUs (Intel Xeon).", "r²SCAN+rVV10 potentials and edges of a bulk crystal in our DFT code, 2 runs (5 atoms): 6 to 9 s each on 16 vCPUs (AMD EPYC).", "HSE06 band edges of a bulk crystal in our DFT code, 2 runs (5 atoms): 8 to 21 s each on 16 vCPUs (AMD EPYC, Intel Xeon).", "r²SCAN+rVV10 relaxation of a slab in our DFT code, 3 runs (105 to 225 atoms): 95 to 1,428 s each on 16 vCPUs (AMD EPYC).", "r²SCAN+rVV10 single point of a slab in our DFT code, 3 runs (105 to 225 atoms): 64 to 596 s each on 16 vCPUs (AMD EPYC).", "HSE06 band edges of Mg₃Sb₂, at listed points and over the zone, in our DFT code (5 atoms): 10 s on 16 vCPUs (AMD EPYC).", "HSE06 band edges of Mg₃Sb₂ over the zone, without and with spin–orbit coupling, each started from r²SCAN, in our DFT code (5 atoms): 53 s on 16 vCPUs (Intel Xeon).", "HSE06 band edges of Sb₂TeSe₂, at listed points and over the zone, in our DFT code (5 atoms): 22 s on 16 vCPUs (Intel Xeon).", "HSE06 band edges of Sb₂TeSe₂ over the zone, without and with spin–orbit coupling, each started from r²SCAN, in our DFT code (5 atoms): 251 s on 16 vCPUs (Intel Xeon)."]}